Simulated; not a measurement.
{"formula": "AlNb2Te4", "space_group": "P2_1/c", "property": "orbital make-up of the electronic states", "method": {"name": "r²SCAN+rVV10, with Löwdin's projections of the states", "program": "our DFT code", "known_error": "In our tests on 61 crystals, our DFT code and VASP agreed within 0.05 eV on a centre and 1 point on a share nine times in ten, but another choice of orbitals often changes a share by 10 to 60% of itself, and typically moves a centre by 0.1 eV, or by 0.3 for an early metal's d and 0.7 for a metal's p."}, "notes": ["Our DFT code projects the states on free atoms' orbitals, made orthogonal by Löwdin's method, and our own script averages over energy, so counts and shares are approximate.", "A shell's centre is the mean energy of the middle 80% of its filled states, over all its element's atoms, and its marks are the means around their 10% and 90% points. Its count includes its share of the bonds, so a formally empty shell has one too.", "Energies are from the Fermi level, and states are counted down to −17 eV. A shell may have gaps between its marks, so its centre is a mean and needn't be a level. Weight in a distant band can pull a mark far out, and the centre too.", "Densities of states are of both spins, and are converged to about 5%, except beside narrow peaks and in dips. Those at the Fermi level are averaged over about 0.1 eV, so beside a steep edge they take in its tail.", "The rest of the states lies in shells that aren't named, such as most elements' outer s, or in no orbital, as between the atoms. Most metals' empty p shells aren't projected on, so their neighbours' counts and shares take in part of that weight.", "These states are calculated without spin–orbit coupling, which would split Te 5p."], "caution": "The crystal's structure or ground state is in some doubt; see the notes after the results.", "values": {"filled_shells": {"Al 3p": {"electrons_per_atom": 2.1, "centre_eV": null, "lower_mark_eV": null, "upper_mark_eV": -0.9}, "Nb 4d": {"electrons_per_atom": 4.4, "centre_eV": -2.09, "lower_mark_eV": -6.3, "upper_mark_eV": -0.5}, "Te 5s": {"electrons_per_atom": 1.7, "centre_eV": -11.1, "lower_mark_eV": -12.2, "upper_mark_eV": -6.3}, "Te 5p": {"electrons_per_atom": 4.2, "centre_eV": -2.8, "lower_mark_eV": -5.0, "upper_mark_eV": -1.0}}, "states_at_the_fermi_level_per_eV_per_atom": 0.37, "mean_states_per_eV_per_atom_in_ranges_from_the_fermi_level": {"−1.5 to 0 eV": 0.79, "−0.3 to 0 eV": 0.39, "0 to 0.3 eV": 0.33, "0 to 1.5 eV": 0.15}, "shares_at_the_fermi_level_percent": {"Nb 4d": 69, "Te 5p": 22, "Al 3p": 3, "Te 5s": 1, "the rest": 4}, "states_at_the_fermi_level_per_eV_per_atom_of_its_element": {"Al 3p": 0.077, "Nb 4d": 0.89, "Te 5s": 0.009, "Te 5p": 0.14}}, "structure": {"cell": {"a": 6.488, "b": 8.158, "c": 14.783, "beta": 107.96}, "sites": [["Al", "4e", 0.25, 0.1244, 0.2493], ["Nb", "4e", 0.1465, 0.7148, 0.7495], ["Nb", "4e", 0.3529, 0.0364, 0.7506], ["Te", "4e", 0.0628, 0.014, 0.3797], ["Te", "4e", 0.1203, 0.5151, 0.3809], ["Te", "4e", 0.3799, 0.7332, 0.1198], ["Te", "4e", 0.4381, 0.2359, 0.1197]], "relaxed_in": "r²SCAN+rVV10", "starting_structure": "a guess, made by putting other elements into another crystal's structure, and relaxing or resizing it with learned potentials"}, "ground_state": {"method": "r²SCAN+rVV10", "program": "our DFT code", "energy_above_hull_meV_per_atom": 0, "magnetic_order": "ferromagnetic", "kind_of_order_is_decided_in_this_method": false}, "notes_on_the_results": {"notes": ["Part of Al 3p lies far down, among the s bands, which pull its lower mark down to −11.6 eV, and can pull its centre too, which comes out at −4.36 eV, so neither is given as a value.", "Within 1.5 eV of the Fermi level the density of states, per eV and atom and averaged over about 0.1 eV, is highest (1.25) at −1.10 eV. It stays above half of that from −2.68 to −0.58 eV, which reaches beyond those 1.5 eV. Within 1.5 eV of the Fermi level it is lowest (0.008) at +0.85 eV.", "The remaining notes are on the crystal's structure and ground state.", "The magnetic order is undecided, since the lowest states are too close to rank with confidence. DFT often gives a metal weak moments that the real one lacks, so this one's may not be real."]}, "run_times": {"this_property": ["Our DFT code, r²SCAN+rVV10 single point with density of states, 2 runs (28 atoms, 400-point k-mesh for the density of states, spin-polarised): 26 min (252 k-points) and 32 min (90 k-points) on 16 vCPUs (Intel Xeon)."]}}